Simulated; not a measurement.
{"title": "Ordered monolayers of R–COOH (R = 11-hydroxyundecyl) on bare Rh(111)", "method": "Plane-wave PAW DFT in VASP 6.6.1, at 0 K with no vibrations. rev-vdW-DF2 relaxed the structures, and r²SCAN+rVV10, optB88-vdW and BEEF-vdW are single points on those. The three vdW-DFs use VASP's recommended PAW datasets at 500 eV, and r²SCAN+rVV10 harder ones at 600 eV. The single points have real-space projectors, a dipole correction and on a metal a finer mesh of k-points than the relaxations. Smearing is Gaussian, of 0.15 eV on a metal and otherwise 0.03, and energies are extrapolated to none. At each density, rigid molecules with extended chains were packed from random starts, the learned potential PET-MAD-S with D3 relaxed and varied the best of those, and DFT relaxed the lowest few. The free molecule is the lowest of up to four conformers, with its chain extended.", "known_errors": "This kind of calculation missed our marks against measured monolayers, each of which was compared at its measured density, or else at the one with the lowest energy per molecule. For 33 layers the change of work function was off by 0.5 to 0.6 eV (69 to 87%, by the functional), mostly too negative, which is about as poor as guessing one value. Only 8 of those were measured from a clean face, and there rev-vdW-DF2 was off by 0.4 eV (56%). The tilts of 22 were off by 23° (109%), mostly too large. The thicknesses of 13 were off by 18%, and the densities of 18 by 19%, both mostly too small. The energies are unchecked. A second, harder search of 55 random layers found a packing over 0.1 eV lower for 3 of them, by up to 0.3 eV (16%). It moved their changes of work function, which depend strongly on the packing, by about 0.14 eV (12%) on average, and by up to 1.6 eV. Finer k-points moved 16 layers' energies by at most 0.02 eV (0.3% on average). The layer is a perfect crystal with at most three molecules in its cell, on a flat face. So small a cell can space the heads unevenly, which overstates a layer's crowding. A real layer has disordered chains, domains and pinholes, and may rebuild the face, as thiolates do on Cu, Ag and Au by binding adatoms. The search started from the stated form of the head, with acidic protons free to move, so another form may be lower. No barrier to forming the layer, or to its falling apart, was calculated. The energies leave out the entropy that a gas loses on binding, and any solvent, so they don't by themselves say which density forms. ", "face": {"name": "bare Rh(111)", "made": "The slab was cut from the bulk crystal, with 4 atomic layers. The lowest 2 are held at the bulk's places. It keeps the lattice constants of r²SCAN+rVV10, and was relaxed again in each layer's own cell.", "caveat": "In r²SCAN+rVV10 this slab is slightly lower with weak magnetic moments, which are probably an artefact of the functional."}, "molecule": {"formula": "C₁₂H₂₄O₃", "smiles": "OC(=O)CCCCCCCCCCCO", "R": "11-hydroxyundecyl"}, "equation": "R–COOH → RCOO* + ½ H₂", "notation": "* marks what is on the face, and a negative energy is downhill from the clean face and the gas. A tilt is from the face's normal, and the thickness runs from the clean face's highest atom to each molecule's highest, both other than H, and is averaged over the cell's molecules. The change of work function is that of the vacuum level over the face, against that under the slab.", "layers": [{"molecules_per_nm²": 5.36, "area_per_molecule_Å²": 18.6, "molecules_in_the_cell": 1, "k_points": "10×10", "energy_of_the_equation_per_molecule_eV": {"rev-vdW-DF2": -1.71, "r²SCAN+rVV10": -1.88, "optB88-vdW": -2.2, "BEEF-vdW": -1.3}, "energy_per_area_in_rev-vdW-DF2_eV_per_nm²": -9.2, "change_of_work_function_eV": {"rev-vdW-DF2": -2.11, "r²SCAN+rVV10": -2.05, "optB88-vdW": -2.04, "BEEF-vdW": -1.84}, "work_function_of_the_clean_slab_eV": {"rev-vdW-DF2": 5.46, "r²SCAN+rVV10": 5.25, "optB88-vdW": 5.47, "BEEF-vdW": 5.36}, "tilt_of_each_tail_degrees": [12], "thickness_Å": 17.5, "gauche_bonds_within_the_cell's_tails": 0, "each_molecule's_bonds_to_the_face_Å": ["O–Rh 2.07, O–Rh 2.09"], "packings_relaxed_with_the_potential": 57, "DFT's_other_packings_above_it_eV_per_molecule": [0.0, 0.0]}, {"molecules_per_nm²": 4.6, "area_per_molecule_Å²": 21.7, "molecules_in_the_cell": 2, "k_points": "5×9", "energy_of_the_equation_per_molecule_eV": {"rev-vdW-DF2": -1.77, "r²SCAN+rVV10": -1.99, "optB88-vdW": -2.26, "BEEF-vdW": -1.26}, "energy_per_area_in_rev-vdW-DF2_eV_per_nm²": -8.1, "change_of_work_function_eV": {"rev-vdW-DF2": -2.2, "r²SCAN+rVV10": -2.15, "optB88-vdW": -2.14, "BEEF-vdW": -1.96}, "work_function_of_the_clean_slab_eV": {"rev-vdW-DF2": 5.46, "r²SCAN+rVV10": 5.25, "optB88-vdW": 5.47, "BEEF-vdW": 5.36}, "tilt_of_each_tail_degrees": [38, 36], "thickness_Å": 14.7, "gauche_bonds_within_the_cell's_tails": 0, "each_molecule's_bonds_to_the_face_Å": ["O–Rh 2.08, O–Rh 2.11", "O–Rh 2.07, O–Rh 2.08"], "packings_relaxed_with_the_potential": 80, "DFT's_other_packings_above_it_eV_per_molecule": [0.01, 0.06]}, {"molecules_per_nm²": 4.02, "area_per_molecule_Å²": 24.9, "molecules_in_the_cell": 1, "k_points": "9×9", "energy_of_the_equation_per_molecule_eV": {"rev-vdW-DF2": -1.79, "r²SCAN+rVV10": -2.01, "optB88-vdW": -2.28, "BEEF-vdW": -1.36}, "energy_per_area_in_rev-vdW-DF2_eV_per_nm²": -7.2, "change_of_work_function_eV": {"rev-vdW-DF2": -1.93, "r²SCAN+rVV10": -1.88, "optB88-vdW": -1.89, "BEEF-vdW": -1.72}, "work_function_of_the_clean_slab_eV": {"rev-vdW-DF2": 5.47, "r²SCAN+rVV10": 5.24, "optB88-vdW": 5.46, "BEEF-vdW": 5.36}, "tilt_of_each_tail_degrees": [46], "thickness_Å": 13.4, "gauche_bonds_within_the_cell's_tails": 0, "each_molecule's_bonds_to_the_face_Å": ["O–Rh 2.07, O–Rh 2.08"], "packings_relaxed_with_the_potential": 77, "DFT's_other_packings_above_it_eV_per_molecule": [0.01, 0.03]}], "between_the_densities": {"molecules_per_nm²_with_the_lowest_energy_per_molecule": {"rev-vdW-DF2": 4.02, "r²SCAN+rVV10": 4.02, "optB88-vdW": 4.02, "BEEF-vdW": 4.02}, "one_density_is_within_0.05_eV_of_the_lowest_in_every_method": true, "energy_of_each_added_molecule_eV": {"from 4.02 to 4.60 per nm²": {"rev-vdW-DF2": -1.6, "r²SCAN+rVV10": -1.9, "optB88-vdW": -2.1, "BEEF-vdW": -0.6}, "from 4.60 to 5.36 per nm²": {"rev-vdW-DF2": -1.4, "r²SCAN+rVV10": -1.2, "optB88-vdW": -1.9, "BEEF-vdW": -1.5}}, "note": "An added molecule's energy is a small difference between two layers, which magnifies their errors several times."}, "structure_of_one_layer": {"molecules_per_nm²": 4.6, "cell_Å": [[-6.696, -6.959, 0.0], [4.018, -2.32, 0.0], [0.0, 0.0, 42.0]], "atoms_Å": ["Rh 2.68 -3.09 1.00 held", "Rh 0.00 -1.55 3.19 held", "Rh 1.33 -2.32 5.34", "Rh 2.67 -3.08 7.60", "Rh 0.00 -3.09 1.00 held", "Rh 1.34 -3.87 3.19 held", "Rh -1.35 -2.31 5.40", "Rh -0.00 -3.07 7.49", "Rh -2.68 -7.73 1.00 held", "Rh -5.36 -6.19 3.19 held", "Rh -4.01 -6.95 5.35", "Rh -2.68 -7.75 7.58", "Rh 1.34 -0.77 1.00 held", "Rh 2.68 -1.55 3.19 held", "Rh -0.00 -0.00 5.36", "Rh 1.32 -0.77 7.47", "Rh -1.34 -5.41 1.00 held", "Rh 0.00 -6.19 3.19 held", "Rh -2.67 -4.63 5.38", "Rh -1.34 -5.42 7.58", "Rh -4.02 -5.41 1.00 held", "Rh -2.68 -6.19 3.19 held", "Rh -1.35 -6.95 5.38", "Rh -4.03 -5.44 7.49", "Rh -2.68 -3.09 1.00 held", "Rh -1.34 -3.87 3.19 held", "Rh -0.01 -4.64 5.36", "Rh -2.68 -3.08 7.60", "O -2.92 -7.80 9.64", "C -3.83 -8.55 10.15", "O -4.25 -9.65 9.66", "C -4.48 -8.00 11.40", "C -5.53 -8.88 12.07", "C -6.15 -8.16 13.27", "C -7.15 -9.00 14.05", "C -7.76 -8.25 15.24", "C -8.72 -9.09 16.07", "C -9.31 -8.33 17.26", "C -10.26 -9.17 18.11", "C -10.85 -8.41 19.30", "C -11.81 -9.26 20.13", "C -12.39 -8.50 21.31", "O -13.32 -9.37 21.99", "H -3.68 -7.71 12.11", "H -4.94 -7.04 11.07", "H -5.06 -9.83 12.39", "H -6.31 -9.14 11.33", "H -6.64 -7.23 12.92", "H -5.34 -7.84 13.96", "H -6.66 -9.92 14.41", "H -7.96 -9.34 13.37", "H -8.28 -7.34 14.87", "H -6.94 -7.88 15.89", "H -8.19 -9.99 16.44", "H -9.54 -9.46 15.43", "H -9.84 -7.43 16.90", "H -8.48 -7.96 17.90", "H -9.72 -10.07 18.48", "H -11.08 -9.55 17.47", "H -10.03 -8.04 19.95", "H -11.38 -7.51 18.93", "H -11.29 -10.16 20.50", "H -12.64 -9.62 19.49", "H -11.58 -8.18 21.99", "H -12.91 -7.59 20.95", "H -13.83 -8.84 22.62", "O -2.88 -3.13 9.66", "C -4.03 -3.16 10.23", "O -5.15 -3.16 9.64", "C -4.04 -3.16 11.75", "C -5.27 -3.83 12.37", "C -5.39 -3.57 13.87", "C -6.66 -4.15 14.49", "C -6.85 -3.79 15.96", "C -8.16 -4.32 16.55", "C -8.37 -3.91 18.01", "C -9.69 -4.43 18.59", "C -9.93 -4.00 20.04", "C -11.25 -4.55 20.59", "C -11.51 -4.10 22.01", "O -12.79 -4.64 22.42", "H -3.10 -3.61 12.10", "H -4.02 -2.10 12.05", "H -5.24 -4.92 12.17", "H -6.17 -3.46 11.85", "H -5.37 -2.48 14.05", "H -4.50 -3.98 14.40", "H -6.67 -5.25 14.37", "H -7.54 -3.77 13.92", "H -6.81 -2.69 16.08", "H -5.99 -4.19 16.55", "H -8.18 -5.42 16.47", "H -9.00 -3.95 15.94", "H -8.35 -2.81 18.09", "H -7.53 -4.28 18.63", "H -9.72 -5.53 18.52", "H -10.53 -4.07 17.96", "H -9.09 -4.34 20.67", "H -9.93 -2.90 20.10", "H -11.24 -5.65 20.56", "H -12.09 -4.21 19.96", "H -10.71 -4.47 22.68", "H -11.52 -2.99 22.07", "H -13.01 -4.28 23.30"]}, "run_times": ["rev-vdW-DF2 relaxation of a molecule in VASP, with the learned potential PET-MAD-S choosing the steps, 3 runs (39 atoms): 444 to 536 s each on 32 vCPUs (AMD EPYC).", "single points of a molecule in VASP, in rev-vdW-DF2, optB88-vdW, BEEF-vdW (39 atoms): 585 s on 32 vCPUs (AMD EPYC).", "single points of a molecule in VASP, in r²SCAN+rVV10 (39 atoms): 527 s on 32 vCPUs (AMD EPYC).", "rev-vdW-DF2 relaxation of a molecule in VASP, with the learned potential PET-MAD-S choosing the steps (2 atoms): 160 s on 8 vCPUs (AMD EPYC).", "single points of a molecule in VASP, in rev-vdW-DF2, optB88-vdW, BEEF-vdW (2 atoms): 206 s on 8 vCPUs (AMD EPYC).", "single points of a molecule in VASP, in r²SCAN+rVV10 (2 atoms): 183 s on 8 vCPUs (AMD EPYC).", "search over packings with the learned potential PET-MAD-S and D3, 2 runs (50 to 54 atoms): 225 to 252 s each on 16 vCPUs (AMD EPYC).", "rev-vdW-DF2 relaxation in VASP, with the learned potential PET-MAD-S choosing the steps, 11 runs (12 to 50 atoms): 825 to 6,811 s each on 16 vCPUs (AMD EPYC, Intel Xeon).", "single points in VASP, in rev-vdW-DF2, optB88-vdW, BEEF-vdW, 6 runs (12 to 50 atoms): 2,580 to 6,991 s each on 16 vCPUs (AMD EPYC, Intel Xeon).", "single points in VASP, in r²SCAN+rVV10, 6 runs (12 to 104 atoms): 3,067 to 14,069 s each on 32 vCPUs (AMD EPYC).", "single points in VASP, in rev-vdW-DF2, with spin (50 atoms): 1,587 s on 16 vCPUs (AMD EPYC).", "search over packings with the learned potential PET-MAD-S and D3 (104 atoms): 618 s on 32 vCPUs (AMD EPYC).", "rev-vdW-DF2 relaxation in VASP, with the learned potential PET-MAD-S choosing the steps, 6 runs (54 to 104 atoms): 987 to 6,296 s each on 32 vCPUs (AMD EPYC, Intel Xeon).", "single points in VASP, in rev-vdW-DF2, optB88-vdW, BEEF-vdW, 4 runs (54 to 104 atoms): 2,708 to 7,819 s each on 32 vCPUs (AMD EPYC, Intel Xeon).", "single points in VASP, in rev-vdW-DF2, with spin, 2 runs (54 to 104 atoms): 1,675 to 2,782 s each on 32 vCPUs (AMD EPYC, Intel Xeon)."]}